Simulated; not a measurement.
{"series": "Ideal strengths of polar orthorhombic HfO2", "what_changes": "the load", "about": "These values are gathered from the members' own records, and the series may have further members that aren't given here. A pair of members is compared in the methods that have both. The methods disagree on it if two put it in opposite orders, each by more than any stated margin, and it's otherwise too close to tell if one is within that margin. Signs are counted likewise. A percentage is null where the mean size is within the margin. Agreement between methods doesn't show that they're right.", "quantities": [{"quantity": "the peak stress, in GPa", "methods_and_checks": [{"for": ["tension along [0 0 1]", "tension along [0 1 0]", "tension along [1 0 0]"], "about": "The ideal strength is the first peak of the true stress against the engineering strain, along a path that keeps the cell's periodicity and the symmetry that the load leaves. It is an upper bound for a crystal with no defects, and real ones usually fail far below it. Each functional followed its own path in VASP 6.6.1 (a patched build), but any value of HSE06's is an estimate from a single point. On the cases calculated so far, the main method missed its check against published measurements, most of them taken from abstracts or at second hand: the limit in tension should be at least the strength of the best whiskers, nanowires and sheets, and was 2.4 times that at the median of 31 axes. But it was over 10% below in 5, mostly fcc metals along [1 1 0], whose measurements are themselves doubtful. Over all, the order was right in 84% of the pairs whose measurements differ by over 30%."}, {"for": ["shear on (0 0 1) along [0 1 0]", "shear on (0 0 1) along [1 0 0]", "shear on (1 1 0) along [0 0 1]"], "about": "The ideal strength is the first peak of the true stress against the engineering strain, along a path that keeps the cell's periodicity and the symmetry that the load leaves. It is an upper bound for a crystal with no defects, and real ones usually fail far below it. Each functional followed its own path in VASP 6.6.1 (a patched build), but any value of HSE06's is an estimate from a single point. On the cases calculated so far, the main method missed its check against published measurements, most of them taken from abstracts or at second hand: a crystal's lowest limit in shear differed from the stress at an indenter's first pop-in by 38% (1.9 GPa) at the median of 22 crystals, and was the higher in 12, and the order was right in 83% of the pairs whose measurements differ by over 30%."}], "members": [{"member": "tension along [0 0 1]", "note": "The functionals peak at very different strains, so they may not fail in the same way.", "r2SCAN": 26.6, "PBEsol": 25.8, "RPBE": 15.0, "HSE06": 27.2}, {"member": "tension along [0 1 0]", "r2SCAN": 42.8, "PBEsol": 40.9, "RPBE": 34.2, "HSE06": 42.3}, {"member": "tension along [1 0 0]", "note": "The functionals peak at very different strains, so they may not fail in the same way.", "r2SCAN": 11.0, "PBEsol": 13.0, "RPBE": 3.07, "HSE06": 9.34}, {"member": "shear on (0 0 1) along [0 1 0]", "r2SCAN": 9.55, "PBEsol": 8.97, "RPBE": 7.41, "HSE06": 9.56}, {"member": "shear on (0 0 1) along [1 0 0]", "note": "The functionals peak at very different strains, so they may not fail in the same way.", "r2SCAN": 5.85, "PBEsol": 6.22, "RPBE": 1.91, "HSE06": 5.1}, {"member": "shear on (1 1 0) along [0 0 1]", "note": "The functionals peak at very different strains, so they may not fail in the same way.", "r2SCAN": 7.24, "PBEsol": 7.54, "RPBE": 2.59, "HSE06": 6.6}], "agreement": {"margin": 0.2, "all methods": {"on_each_member's_sign": {"agree": 6, "disagree": 0}, "on_each_pair's_order": {"agree": 14, "disagree": 1}}, "PBEsol against r2SCAN": {"on_each_member's_sign": {"agree": 6, "disagree": 0}, "on_each_pair's_order": {"agree": 15, "disagree": 0}, "mean_difference": -0.102, "mean_absolute_difference_as_percent_of_the_mean_size": 5.8, "mean_absolute_difference_in_changes_between_members_as_percent_of_their_mean_size": 9.8}, "RPBE against r2SCAN": {"on_each_member's_sign": {"agree": 6, "disagree": 0}, "on_each_pair's_order": {"agree": 14, "disagree": 1}, "mean_difference": -6.48, "mean_absolute_difference_as_percent_of_the_mean_size": 37.7, "mean_absolute_difference_in_changes_between_members_as_percent_of_their_mean_size": 26.4}, "HSE06 against r2SCAN": {"on_each_member's_sign": {"agree": 6, "disagree": 0}, "on_each_pair's_order": {"agree": 14, "disagree": 1}, "mean_difference": -0.49, "mean_absolute_difference_as_percent_of_the_mean_size": 4.0, "mean_absolute_difference_in_changes_between_members_as_percent_of_their_mean_size": 5.6}}}, {"quantity": "the strain at the peak, in per cent", "methods_and_checks": [{"for": ["tension along [0 0 1]", "tension along [0 1 0]", "tension along [1 0 0]"], "about": "The ideal strength is the first peak of the true stress against the engineering strain, along a path that keeps the cell's periodicity and the symmetry that the load leaves. It is an upper bound for a crystal with no defects, and real ones usually fail far below it. Each functional followed its own path in VASP 6.6.1 (a patched build), but any value of HSE06's is an estimate from a single point. On the cases calculated so far, the main method missed its check against published measurements, most of them taken from abstracts or at second hand: the limit in tension should be at least the strength of the best whiskers, nanowires and sheets, and was 2.4 times that at the median of 31 axes. But it was over 10% below in 5, mostly fcc metals along [1 1 0], whose measurements are themselves doubtful. Over all, the order was right in 84% of the pairs whose measurements differ by over 30%."}, {"for": ["shear on (0 0 1) along [0 1 0]", "shear on (0 0 1) along [1 0 0]", "shear on (1 1 0) along [0 0 1]"], "about": "The ideal strength is the first peak of the true stress against the engineering strain, along a path that keeps the cell's periodicity and the symmetry that the load leaves. It is an upper bound for a crystal with no defects, and real ones usually fail far below it. Each functional followed its own path in VASP 6.6.1 (a patched build), but any value of HSE06's is an estimate from a single point. On the cases calculated so far, the main method missed its check against published measurements, most of them taken from abstracts or at second hand: a crystal's lowest limit in shear differed from the stress at an indenter's first pop-in by 38% (1.9 GPa) at the median of 22 crystals, and was the higher in 12, and the order was right in 83% of the pairs whose measurements differ by over 30%."}], "members": [{"member": "tension along [0 0 1]", "note": "The functionals peak at very different strains, so they may not fail in the same way.", "r2SCAN": 9.1, "PBEsol": 9.2, "RPBE": 5.0}, {"member": "tension along [0 1 0]", "r2SCAN": 15.0, "PBEsol": 15.0, "RPBE": 12.5}, {"member": "tension along [1 0 0]", "note": "The functionals peak at very different strains, so they may not fail in the same way.", "r2SCAN": 4.4, "PBEsol": 5.6, "RPBE": 2.1}, {"member": "shear on (0 0 1) along [0 1 0]", "r2SCAN": 10.9, "PBEsol": 10.9, "RPBE": 10.1}, {"member": "shear on (0 0 1) along [1 0 0]", "note": "The functionals peak at very different strains, so they may not fail in the same way.", "r2SCAN": 7.4, "PBEsol": 7.9, "RPBE": 3.5}, {"member": "shear on (1 1 0) along [0 0 1]", "note": "The functionals peak at very different strains, so they may not fail in the same way.", "r2SCAN": 8.8, "PBEsol": 9.6, "RPBE": 4.4}], "agreement": {"margin": 2.0, "all methods": {"on_each_member's_sign": {"agree": 6, "disagree": 0}, "on_each_pair's_order": {"agree": 9, "disagree": 0, "too_close_to_tell": 6}}, "PBEsol against r2SCAN": {"on_each_member's_sign": {"agree": 6, "disagree": 0}, "on_each_pair's_order": {"agree": 10, "disagree": 0, "too_close_to_tell": 5}, "mean_difference": 0.433, "mean_absolute_difference_as_percent_of_the_mean_size": 4.7, "mean_absolute_difference_in_changes_between_members_as_percent_of_their_mean_size": 13.8}, "RPBE against r2SCAN": {"on_each_member's_sign": {"agree": 6, "disagree": 0}, "on_each_pair's_order": {"agree": 10, "disagree": 0, "too_close_to_tell": 5}, "mean_difference": -3.0, "mean_absolute_difference_as_percent_of_the_mean_size": 32.4, "mean_absolute_difference_in_changes_between_members_as_percent_of_their_mean_size": 38.9}}}]}